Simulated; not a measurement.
{"series": "Ordered monolayers: R = undecyl; bare TiN(100); 3.20 molecules per nm²", "what_changes": "the head", "about": "These values are gathered from the members' own records, and the series may have further members that aren't given here. A pair of members is compared in the methods that have both. The methods disagree on it if two put it in opposite orders, each by more than any stated margin, and it's otherwise too close to tell if one is within that margin. Signs are counted likewise. A percentage is null where the mean size is within the margin. Agreement between methods doesn't show that they're right.", "quantities": [{"quantity": "the energy of the equation, per molecule, in eV", "methods_and_checks": ["Plane-wave PAW DFT in VASP 6.6.1, at 0 K with no vibrations. rev-vdW-DF2 relaxed the structures, and r²SCAN+rVV10, optB88-vdW and BEEF-vdW are single points on those. These calculations missed our marks against measured monolayers, as their changes of work function are off by 69 to 87%, mostly too negative, and their energies are unchecked. A second, harder search of 55 random layers found a packing over 0.1 eV lower for 3 of them, by up to 0.3 eV (16%). It moved their changes of work function, which depend strongly on the packing, by about 0.14 eV (12%) on average, and by up to 1.6 eV."], "members": [{"member": "R–PO(OH)₂ → RPO₃H* + ½ H₂", "rev-vdW-DF2": -3.83, "r²SCAN+rVV10": -4.18, "optB88-vdW": -4.38, "BEEF-vdW": -3.31}, {"member": "R–SH → RS* + ½ H₂", "rev-vdW-DF2": -2.0, "r²SCAN+rVV10": -2.15, "optB88-vdW": -2.43, "BEEF-vdW": -1.6}], "agreement": {"margin": 0.1, "all methods": {"on_each_member's_sign": {"agree": 2, "disagree": 0}, "on_each_pair's_order": {"agree": 1, "disagree": 0}}, "r²SCAN+rVV10 against rev-vdW-DF2": {"on_each_member's_sign": {"agree": 2, "disagree": 0}, "on_each_pair's_order": {"agree": 1, "disagree": 0}, "mean_difference": -0.25, "mean_absolute_difference_as_percent_of_the_mean_size": 8.6, "mean_absolute_difference_in_changes_between_members_as_percent_of_their_mean_size": 10.9}, "optB88-vdW against rev-vdW-DF2": {"on_each_member's_sign": {"agree": 2, "disagree": 0}, "on_each_pair's_order": {"agree": 1, "disagree": 0}, "mean_difference": -0.49, "mean_absolute_difference_as_percent_of_the_mean_size": 16.8, "mean_absolute_difference_in_changes_between_members_as_percent_of_their_mean_size": 6.6}, "BEEF-vdW against rev-vdW-DF2": {"on_each_member's_sign": {"agree": 2, "disagree": 0}, "on_each_pair's_order": {"agree": 1, "disagree": 0}, "mean_difference": 0.46, "mean_absolute_difference_as_percent_of_the_mean_size": 15.8, "mean_absolute_difference_in_changes_between_members_as_percent_of_their_mean_size": 6.6}}}, {"quantity": "the change of work function, in eV", "methods_and_checks": ["Plane-wave PAW DFT in VASP 6.6.1, at 0 K with no vibrations. rev-vdW-DF2 relaxed the structures, and r²SCAN+rVV10, optB88-vdW and BEEF-vdW are single points on those. These calculations missed our marks against measured monolayers, as their changes of work function are off by 69 to 87%, mostly too negative, and their energies are unchecked. A second, harder search of 55 random layers found a packing over 0.1 eV lower for 3 of them, by up to 0.3 eV (16%). It moved their changes of work function, which depend strongly on the packing, by about 0.14 eV (12%) on average, and by up to 1.6 eV."], "members": [{"member": "R–PO(OH)₂ → RPO₃H* + ½ H₂", "rev-vdW-DF2": 0.32, "r²SCAN+rVV10": 0.45, "optB88-vdW": 0.36, "BEEF-vdW": 0.43}, {"member": "R–SH → RS* + ½ H₂", "rev-vdW-DF2": 0.72, "r²SCAN+rVV10": 0.91, "optB88-vdW": 0.76, "BEEF-vdW": 0.84}], "agreement": {"margin": 0.3, "all methods": {"on_each_member's_sign": {"agree": 2, "disagree": 0}, "on_each_pair's_order": {"agree": 1, "disagree": 0}}, "r²SCAN+rVV10 against rev-vdW-DF2": {"on_each_member's_sign": {"agree": 2, "disagree": 0}, "on_each_pair's_order": {"agree": 1, "disagree": 0}, "mean_difference": 0.16, "mean_absolute_difference_as_percent_of_the_mean_size": 30.8, "mean_absolute_difference_in_changes_between_members_as_percent_of_their_mean_size": 15.0}, "optB88-vdW against rev-vdW-DF2": {"on_each_member's_sign": {"agree": 2, "disagree": 0}, "on_each_pair's_order": {"agree": 1, "disagree": 0}, "mean_difference": 0.04, "mean_absolute_difference_as_percent_of_the_mean_size": 7.7, "mean_absolute_difference_in_changes_between_members_as_percent_of_their_mean_size": 0.0}, "BEEF-vdW against rev-vdW-DF2": {"on_each_member's_sign": {"agree": 2, "disagree": 0}, "on_each_pair's_order": {"agree": 1, "disagree": 0}, "mean_difference": 0.115, "mean_absolute_difference_as_percent_of_the_mean_size": 22.1, "mean_absolute_difference_in_changes_between_members_as_percent_of_their_mean_size": 2.5}}}]}